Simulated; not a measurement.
{"material": "P4/mmm TiAl(101) on P6₃/mmc InGaO₃(0001)", "family": "metals on semiconductors and insulators", "design": {"substrate": "InGaO3", "film": "TiAl", "fit": 1}, "method": "One abrupt interface between two stoichiometric slabs in vacuum, at 0 K, with the film strained to the substrate. Indices are on the axes of each space group's standard setting. Each crystal was relaxed beforehand in r²SCAN+rVV10 in VASP. The learned potential PET-MAD ranked its faces and endings, and with D3 chose the arrangement, and but for magnetic metals and some other magnets set the film's thinning and inner displacements and each slab's far face, which DFT holds as they are. r²SCAN+rVV10 in our DFT code (PAW, 480 eV, dipole correction) relaxed up to 6 Å on each side of the interface, and the same atoms of each slab alone, for up to three pairs of endings. The values are those of the pair with the highest work of separation less the cost of its two cuts, which is the potential's less what the bare slabs gain in DFT. Band edges are those of the unstrained bulk crystals in HSE06, plus any spin–orbit shift from r²SCAN in VASP, lined up by the atoms' potentials in each slab's middle, and followed to the interface along any field there.", "check_against_measurements": {"summary": "The barriers were compared with published measurements on 249 pairs, whatever face was measured and with a pair's two barriers related by its measured gap, and were 0.45 eV off for electrons and 0.53 for holes (root mean square), with the largest misses on wide gaps. Their differences between two substrates under one metal beat predicting none, though for electrons only narrowly without the gaps of over 5 eV, but those between two metals on one substrate didn't: they were 0.44 eV off against 0.38, though 70% of those measured at 0.2 eV or more had the right sign. The works were compared with those of 62 pairs, mostly from liquid drops on ceramics or glass and then raised by 28% (the median by which the solid metals' calculated surface energies exceed their liquids' measured surface tensions), and were 0.76 J/m² too high on average, most of all on nitrides, SiC and diamond, and their differences were worse than predicting none (1.04 against 0.54 J/m²). The dipole is unchecked. Where two metals' barriers were calculated to differ by 0.65 eV or more, the measured difference was typically a third of that, so a ranking of metals is the calculation's, and may not hold in real contacts. The 25 electron barriers that were calculated at 0.6 eV or less, with 1.5 eV or more for holes, were 0.5 eV too low on average. About a fifth of the library was added after this comparison: most of its magnets, ordered alloys and semimetals, every crystal of over 24 atoms, and those with Pr, Nd or a noble gas. Eleven electron barriers with those metals, seven of them Cr's, were then 0.77 eV off, or 0.43 without Cr on BN, which was 2.2 eV too low. Three more were stopped unfinished.", "properties": {"electron barrier": {"bar": "missed, with an error in a change of substrate of 0.63 eV, against a bar of 0.40 and 1.31 for predicting no change", "least_change_taken_as_resolved": "0.65 eV"}, "hole barrier": {"bar": "missed, with an error in a change of substrate of 0.80 eV, against a bar of 0.40 and 1.71 for predicting no change", "least_change_taken_as_resolved": "0.8 eV"}}, "failed": {"a barrier's change between two metals on one substrate": "an error of 0.44 eV, against a bar of 0.40 and 0.38 for predicting no change", "work of separation": "an error in a change of 1.04 J/m², against a bar of 0.45 and 0.54 for predicting no change"}}, "known_limit": "Against measurements of liquid metals on crystals with a gap, this method's works of separation did worse than predicting no change. They are those of ideal, clean faces, and can be many times the measured ones, above all on diamond, SiC and nitrides.", "warnings": ["Nothing tests how far the two crystals would react in time, or whether this interface could be grown. Other faces, endings or oxygen contents can give very different values."], "caution": "Some of these results are doubtful; see the notes after them.", "substrate": {"formula": "InGaO3", "space_group": "P6_3/mmc", "lattice_lengths_A": [3.322, 3.322, 12.027], "face": "(0001)", "cells_in_the_ending": 2, "outer_planes_before_relaxing": "GaO, O₂ at 2.0 Å", "on_the_relaxed_bare_face": "each element's outermost atom lies at a depth of 0.0 Å for O, 0.7 Å for Ga and 3.5 Å for In", "hse06_gap_eV": 3.3, "r2scan_rvv10_gap_without_spin_orbit_coupling_eV": 2.19, "spin_orbit_coupling_included": true, "bare_ionisation_energy_eV": 8.01, "bare_electron_affinity_eV": 4.71}, "film": {"formula": "TiAl", "space_group": "P4/mmm", "lattice_lengths_A": [2.806, 2.806, 4.061], "face": "(101)", "cells_in_the_ending": 1, "outer_planes_before_relaxing": "TiAl, TiAl at 2.3 Å", "on_the_relaxed_bare_face": "each element's outermost atom lies at a depth of 0.0 Å for Al and 0.1 Å for Ti", "note": "The lattice lengths are the unstrained crystal's, and the bare levels the strained film's.", "bare_work_function_eV": 4.41}, "fit": "4 cells of TiAl(101) on 6 of InGaO₃(0001), with [1-1-1] along [01-10], in 57.3 Å² and 130 atoms; the film is strained by +2.5% and +0.9% in the plane and −0.6% along its normal", "values": {"electron_barrier_eV": -0.16, "hole_barrier_eV": 3.46, "work_of_separation_J_per_m2": 3.22, "shortest_distance_across_A": 1.8, "interface_dipole_eV": -0.14}, "standard_errors": {"electron_barrier_eV": 0.2, "hole_barrier_eV": 0.2, "interface_dipole_eV": 0.2}, "definitions": {"electron_barrier_eV": "The substrate's conduction edge less the Fermi level.", "hole_barrier_eV": "The Fermi level less the substrate's valence edge.", "work_of_separation_J_per_m2": "The energy to part the interface into two relaxed slabs, with the film still strained.", "shortest_distance_across_A": "The shortest distance between an atom of the substrate and one of the film.", "interface_dipole_eV": "How far joining raises the film's levels against the substrate's, from where a common vacuum level puts them.", "standard_errors": "Rough allowances for tied endings, a field in a slab, charge in r²SCAN's bands or a semimetal's gap on the k-mesh. They aren't statistical, and leave out the method's own error."}, "search": ["the learned potential PET-MAD, with D3's dispersion, relaxed 32 placings, and has a work of separation of 3.24 J/m² for this one", "InGaO₃(0001) is made neutral by a partly filled outer plane, and ends, before relaxing and in 2 cells of its face, in GaO, O₂ at 2.0 Å", "TiAl ends, before relaxing and in one cell of its face, in TiAl, TiAl at 2.3 Å", "TiAl's (101) is (111) on the fcc-like axes that are often used for it"], "other_endings": [], "bonding": "shortest distance across 1.80 Å (Al–O, the film's atom first); contacts within 1.17 times their covalent radii and 0.7 Å of both atoms' shortest: Al–O 5.2 per nm² at 1.80–1.88 Å, Ti–O 10.5 per nm² at 1.86–2.11 Å, Ti–Ga 7.0 per nm² at 2.48–2.65 Å", "structure": {"cell_A": [[-4.982, -2.877, 0.0], [4.982, -8.63, 0.0], [0.0, 0.0, 43.2]], "symbols": "Ga O O O In In O O Ga O Ga O O O In In O O Ga O Ga O O O In In O O O Ga Ga O O O In In O O Ga O Ga O O O In In O O Ga O Ga O O O In In O O O Ga Ga O O O In In O O Ga O Ga O O O In In O O Ga O Ga O O O In In O O O Ga Ti Al Ti Al Ti Al Ti Al Ti Al Ti Al Ti Al Ti Al Ti Al Ti Al Ti Al Ti Al Ti Al Ti Al Ti Al Ti Al Ti Al Ti Al Ti Al Ti Al", "substrate_atoms": 90, "positions_from_the_learned_potential_A": [[0.37, -7.46, 7.49], [-0.4, -5.99, 6.79], [1.62, -4.82, 9.35], [0.04, -7.65, 9.27], [3.28, -5.78, 10.31], [0.03, -5.73, 10.47], [-0.01, -3.84, 11.47], [-1.65, -6.7, 11.4], [-0.0, -3.84, 13.39], [-1.66, -8.63, 13.39], [-1.66, -6.71, 13.39], [-0.0, -5.75, 13.39], [-0.0, -3.84, 15.35], [-1.66, -6.71, 15.35], [-1.66, -8.63, 16.4], [-0.0, -5.75, 16.4], [1.66, -4.79, 17.45], [-0.0, -7.67, 17.45], [1.66, -4.79, 19.4], [-1.66, -8.63, 19.4], [-0.0, -7.67, 19.4], [-0.0, -5.75, 19.4], [1.74, -4.74, 21.4], [-0.12, -7.72, 21.36], [-1.64, -8.62, 22.68], [0.07, -5.78, 22.22], [-0.13, -4.02, 23.56], [-1.56, -6.53, 23.59], [-1.29, -9.1, 26.14], [-0.9, -5.21, 24.92], [-1.29, -4.58, 7.49], [-2.06, -3.11, 6.79], [-0.04, -1.94, 9.35], [-1.62, -4.77, 9.27], [1.62, -2.9, 10.31], [-1.63, -2.86, 10.47], [3.31, -9.59, 11.47], [-3.31, -3.83, 11.4], [-1.66, -0.96, 13.39], [1.66, -2.88, 13.39], [-3.32, -3.84, 13.39], [-1.66, -2.88, 13.39], [-1.66, -0.96, 15.35], [-3.32, -3.84, 15.35], [1.66, -2.88, 16.4], [-1.66, -2.88, 16.4], [-0.0, -1.92, 17.45], [-1.66, -4.79, 17.45], [-0.0, -1.92, 19.4], [1.66, -2.88, 19.4], [-1.66, -4.79, 19.4], [-1.66, -2.88, 19.4], [0.02, -1.93, 21.44], [-1.69, -4.8, 21.36], [1.66, -2.92, 22.47], [-1.67, -2.89, 22.33], [3.11, -9.59, 23.46], [-3.4, -3.86, 23.49], [1.71, -3.53, 26.35], [-2.93, -3.53, 25.27], [-2.95, -1.71, 7.49], [1.26, -8.86, 6.79], [3.28, -7.69, 9.35], [1.7, -10.52, 9.27], [4.94, -8.65, 10.31], [1.69, -8.61, 10.47], [1.65, -6.72, 11.47], [0.01, -9.58, 11.4], [1.66, -6.71, 13.39], [0.0, 0.0, 13.39], [-0.0, -9.59, 13.39], [1.66, -8.63, 13.39], [1.66, -6.71, 15.35], [-0.0, -9.59, 15.35], [0.0, 0.0, 16.4], [1.66, -8.63, 16.4], [3.32, -7.67, 17.45], [1.66, -10.55, 17.45], [3.32, -7.67, 19.4], [0.0, 0.0, 19.4], [1.66, -10.55, 19.4], [1.66, -8.63, 19.4], [3.41, -7.61, 21.37], [-3.34, -1.96, 21.34], [4.94, -8.62, 22.43], [1.67, -8.56, 22.15], [1.65, -6.74, 23.38], [0.23, -9.6, 23.55], [3.73, -9.12, 26.18], [1.7, -9.67, 24.82], [-0.69, -4.82, 36.29], [1.78, -6.25, 36.41], [2.68, -4.81, 34.04], [0.19, -6.25, 34.06], [1.07, -4.81, 31.77], [-1.42, -6.25, 31.77], [-0.54, -4.83, 29.54], [1.95, -6.26, 29.44], [2.8, -4.86, 27.08], [0.29, -6.27, 27.26], [-0.69, -7.69, 36.29], [1.78, -9.13, 36.41], [2.68, -7.69, 34.04], [0.19, -9.13, 34.06], [1.07, -7.69, 31.77], [3.56, -6.25, 31.77], [-0.59, -7.66, 29.49], [1.95, -9.1, 29.46], [2.85, -7.7, 27.05], [0.29, -9.05, 27.19], [4.29, -7.69, 36.29], [-3.2, -3.38, 36.41], [-2.3, -1.94, 34.04], [0.19, -0.5, 34.06], [1.07, -10.56, 31.77], [3.56, -9.13, 31.77], [-0.53, -10.55, 29.46], [-3.03, -3.38, 29.5], [-2.33, -1.92, 27.15], [0.22, -0.58, 27.29], [-0.69, -1.94, 36.29], [1.78, -3.38, 36.41], [-2.3, -4.81, 34.04], [0.19, -3.37, 34.06], [1.07, -1.93, 31.77], [-1.42, -3.37, 31.77], [-0.54, -1.98, 29.5], [1.91, -3.38, 29.54], [-2.14, -4.88, 27.23], [0.16, -3.4, 27.28]], "relaxed_positions_A": [[0.37, -7.46, 7.49], [-0.4, -5.99, 6.79], [1.62, -4.82, 9.35], [0.04, -7.65, 9.27], [3.28, -5.78, 10.31], [0.03, -5.73, 10.47], [-0.01, -3.84, 11.47], [-1.65, -6.7, 11.4], [0.0, -3.84, 13.39], [-1.66, -8.63, 13.39], [-1.66, -6.71, 13.39], [0.0, -5.75, 13.39], [0.0, -3.84, 15.35], [-1.66, -6.71, 15.35], [-1.66, -8.63, 16.4], [0.0, -5.75, 16.4], [1.66, -4.79, 17.45], [0.0, -7.67, 17.45], [1.66, -4.79, 19.4], [-1.66, -8.63, 19.4], [0.0, -7.67, 19.4], [0.0, -5.75, 19.4], [1.74, -4.74, 21.38], [-0.11, -7.72, 21.35], [-1.63, -8.62, 22.69], [0.07, -5.78, 22.22], [-0.13, -4.02, 23.56], [-1.56, -6.54, 23.58], [-1.28, -9.1, 26.17], [-0.91, -5.23, 24.94], [-1.29, -4.58, 7.49], [-2.06, -3.11, 6.79], [-0.04, -1.94, 9.35], [-1.62, -4.77, 9.27], [1.62, -2.9, 10.31], [-1.63, -2.86, 10.47], [3.31, -9.59, 11.47], [-3.31, -3.83, 11.4], [-1.66, -0.96, 13.39], [1.66, -2.88, 13.39], [-3.32, -3.84, 13.39], [-1.66, -2.88, 13.39], [-1.66, -0.96, 15.35], [-3.32, -3.84, 15.35], [1.66, -2.88, 16.4], [-1.66, -2.88, 16.4], [0.0, -1.92, 17.45], [-1.66, -4.79, 17.45], [0.0, -1.92, 19.4], [1.66, -2.88, 19.4], [-1.66, -4.79, 19.4], [-1.66, -2.88, 19.4], [0.01, -1.93, 21.42], [-1.69, -4.8, 21.35], [1.65, -2.92, 22.49], [-1.67, -2.88, 22.35], [3.12, -9.58, 23.45], [-3.39, -3.85, 23.48], [1.71, -3.55, 26.4], [-2.91, -3.56, 25.28], [-2.95, -1.71, 7.49], [1.26, -8.86, 6.79], [3.28, -7.69, 9.35], [1.7, -10.52, 9.27], [4.94, -8.65, 10.31], [1.69, -8.61, 10.47], [1.65, -6.72, 11.47], [0.01, -9.58, 11.4], [1.66, -6.71, 13.39], [0.0, 0.0, 13.39], [0.0, -9.59, 13.39], [1.66, -8.63, 13.39], [1.66, -6.71, 15.35], [0.0, -9.59, 15.35], [0.0, 0.0, 16.4], [1.66, -8.63, 16.4], [3.32, -7.67, 17.45], [1.66, -10.55, 17.45], [3.32, -7.67, 19.4], [0.0, 0.0, 19.4], [1.66, -10.55, 19.4], [1.66, -8.63, 19.4], [3.41, -7.61, 21.36], [-3.34, -1.95, 21.33], [4.94, -8.62, 22.44], [1.67, -8.56, 22.17], [1.65, -6.74, 23.37], [0.24, -9.6, 23.55], [3.75, -9.13, 26.21], [1.71, -9.68, 24.85], [-0.71, -4.82, 36.35], [1.76, -6.25, 36.47], [2.67, -4.81, 34.1], [0.17, -6.25, 34.12], [1.05, -4.81, 31.83], [-1.44, -6.25, 31.83], [-0.54, -4.83, 29.57], [1.93, -6.26, 29.49], [2.82, -4.85, 27.15], [0.3, -6.26, 27.3], [-0.71, -7.69, 36.35], [1.76, -9.13, 36.47], [2.67, -7.69, 34.1], [0.17, -9.13, 34.12], [1.05, -7.69, 31.83], [3.54, -6.25, 31.83], [-0.59, -7.66, 29.53], [1.94, -9.09, 29.5], [2.83, -7.7, 27.05], [0.29, -9.05, 27.21], [4.27, -7.69, 36.35], [-3.22, -3.38, 36.47], [-2.32, -1.94, 34.1], [0.17, -0.5, 34.12], [1.05, -10.56, 31.83], [3.54, -9.13, 31.83], [-0.52, -10.54, 29.47], [-3.04, -3.38, 29.55], [-2.34, -1.91, 27.18], [0.23, -0.57, 27.31], [-0.71, -1.94, 36.35], [1.76, -3.38, 36.47], [-2.32, -4.81, 34.1], [0.17, -3.37, 34.12], [1.05, -1.93, 31.83], [-1.44, -3.37, 31.83], [-0.51, -1.97, 29.53], [1.91, -3.39, 29.59], [-2.15, -4.86, 27.24], [0.17, -3.4, 27.32]], "largest_force_eV_per_A": 0.03}, "notes_on_the_results": {"warnings": ["InGaO₃'s bare levels, and so the dipole, are those of its partly filled plane, and may be far from a real surface's. So may the line-up, where the crystals hardly bond.", "The Fermi level has reached r²SCAN's own conduction band, whose carriers hold it back, so the barriers are less sure. The edges are read just behind the relaxed atoms.", "A negative barrier's size isn't reliable, since the edges were corrected after the charge had settled, and the k-mesh misses the band's extremum. It means that there is little or no barrier, and that the other is about the gap.", "The joined cell has rearranged, moving an atom of Ga in InGaO₃ by 1.8 Å, and another search could end elsewhere.", "The crystals have begun to react or mix, and the values include that. These atoms have lost at least half of their shortest bonds to their own crystal, and are bonded to the other: 3 O of InGaO₃ (from Ga to Al) and 1 Ga of InGaO₃ (from O to Ti)."]}, "run_times": ["structure search with the learned potential PET-MAD and D3 (130 atoms): 410 s on 16 vCPUs (AMD EPYC).", "r²SCAN+rVV10 potentials and edges of a bulk crystal in our DFT code (10 atoms): 6 s on 16 vCPUs (AMD EPYC).", "HSE06 band edges of a bulk crystal in our DFT code (10 atoms): 8 s on 16 vCPUs (AMD EPYC).", "r²SCAN+rVV10 relaxation of a slab in our DFT code, 3 runs (40 to 130 atoms): 41 to 270 s each on 16 vCPUs (AMD EPYC, Intel Xeon).", "r²SCAN+rVV10 single point of a slab in our DFT code, 3 runs (40 to 130 atoms): 29 to 258 s each on 16 vCPUs (AMD EPYC)."]}